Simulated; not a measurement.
{"material": "Fm-3m Rb₂TeCl₆(111) on I4₁/amd YPO₄(100)", "family": "junctions of semiconductors and insulators", "design": {"substrate": "YPO4", "film": "Rb2TeCl6", "fit": 1}, "method": "One abrupt interface between two stoichiometric slabs in vacuum, at 0 K, with the film strained to the substrate. Indices are on the axes of each space group's standard setting. Each crystal was relaxed beforehand in r²SCAN+rVV10 in VASP. The learned potential PET-MAD ranked its faces and endings, and with D3 chose the arrangement, and but for magnetic metals and some other magnets set the film's thinning and inner displacements and each slab's far face, which DFT holds as they are. r²SCAN+rVV10 in our DFT code (PAW, 480 eV, dipole correction) relaxed up to 6 Å on each side of the interface, and the same atoms of each slab alone, for up to three pairs of endings. The values are those of the pair with the highest work of separation less the cost of its two cuts, which is the potential's less what the bare slabs gain in DFT. Band edges are those of the unstrained bulk crystals in HSE06, plus any spin–orbit shift from r²SCAN in VASP, lined up by the atoms' potentials in each slab's middle, and followed to the interface along any field there.", "check_against_measurements": {"summary": "The valence offsets were compared with published measurements on 103 pairs, whatever face was measured, and the conduction offsets on 40, many of them derived from measured gaps. They were 0.91 and 0.93 eV off (root mean square). Half of the valence offsets were within 0.38 eV, but 19 missed by over 1 eV, and the worst by 3.9 eV. Sorted afterwards, those with a face that is said to be made neutral by a partly filled plane, or with a warning of a field, did no better than predicting no change, and those with a gap of over 6 eV were about 1.2 eV off. The work and the dipole are unchecked. About a fifth of the library was added after this comparison: most of its magnets, ordered alloys and semimetals, every crystal of over 24 atoms, and those with Pr, Nd or a noble gas.", "properties": {"valence offset": {"bar": "missed, with a mean error in a change of 0.92 eV, against a bar of 0.35 and 1.76 for predicting no change", "least_change_taken_as_resolved": "0.95 eV"}, "conduction offset": {"bar": "missed, with a mean error in a change of 0.70 eV, against a bar of 0.35 and 1.42 for predicting no change", "least_change_taken_as_resolved": "0.95 eV"}}}, "known_limit": "Our DFT code often warns that a k-mesh, which is shifted off Γ, lacks the crystal's symmetry. For 107 bulk crystals with that warning, the HSE06 gaps were within 0.1 eV of VASP's. Its effect on the slabs is untested.", "warnings": ["Nothing tests how far the two crystals would react in time, or whether this interface could be grown. Other faces, endings or oxygen contents can give very different values."], "substrate": {"formula": "YPO4", "space_group": "I4_1/amd", "lattice_lengths_A": [6.861, 6.861, 6.022], "face": "(100)", "cells_in_the_ending": 1, "outer_planes_before_relaxing": "O₂, Y₂P₂O₄ at 1.2 Å, O₂ at 2.4 Å", "on_the_relaxed_bare_face": "each element's outermost atom lies at a depth of 0.0 Å for O, 1.1 Å for P and 1.2 Å for Y", "hse06_gap_eV": 7.87, "r2scan_rvv10_gap_without_spin_orbit_coupling_eV": 6.61, "spin_orbit_coupling_included": true, "bare_ionisation_energy_eV": 8.81, "bare_electron_affinity_eV": 0.94}, "film": {"formula": "Rb2TeCl6", "space_group": "Fm-3m", "lattice_lengths_A": [10.144, 10.144, 10.144], "face": "(111)", "cells_in_the_ending": 1, "outer_planes_before_relaxing": "RbCl₃, Te at 1.5 Å, RbCl₃ at 2.9 Å", "on_the_relaxed_bare_face": "each element's outermost atom lies at a depth of 0.0 Å for Cl, 0.2 Å for Rb and 1.5 Å for Te", "note": "The lattice lengths are the unstrained crystal's, and the bare levels the strained film's.", "hse06_gap_eV": 3.07, "r2scan_rvv10_gap_without_spin_orbit_coupling_eV": 2.66, "spin_orbit_coupling_included": true, "bare_ionisation_energy_eV": 6.45, "bare_electron_affinity_eV": 3.37}, "fit": "2 cells of Rb₂TeCl₆(111) on 2 of YPO₄(100), with [10-1] along [010], in 82.6 Å² and 216 atoms; the film is strained by −3.1% and −4.3% in the plane and +2.5% along its normal", "values": {"valence_offset_eV": 0.78, "conduction_offset_eV": -4.01, "work_of_separation_J_per_m2": 0.63, "shortest_distance_across_A": 2.75, "interface_dipole_eV": -1.57, "alignment": "straddling (type I), with the lower conduction edge in Rb₂TeCl₆ and the higher valence edge in Rb₂TeCl₆"}, "standard_errors": {}, "definitions": {"valence_offset_eV": "The film's valence edge less the substrate's.", "conduction_offset_eV": "The film's conduction edge less the substrate's.", "work_of_separation_J_per_m2": "The energy to part the interface into two relaxed slabs, with the film still strained.", "shortest_distance_across_A": "The shortest distance between an atom of the substrate and one of the film.", "interface_dipole_eV": "How far joining raises the film's levels against the substrate's, from where a common vacuum level puts them."}, "search": ["the learned potential PET-MAD, with D3's dispersion, relaxed 32 placings, and has a work of separation of 0.65 J/m² for this one", "YPO₄ ends, before relaxing and in one cell of its face, in O₂, Y₂P₂O₄ at 1.2 Å, O₂ at 2.4 Å", "Rb₂TeCl₆ ends, before relaxing and in one cell of its face, in RbCl₃, Te at 1.5 Å, RbCl₃ at 2.9 Å"], "other_endings": [], "bonding": "shortest distance across 2.75 Å (Rb–O, the film's atom first); contacts within 1.17 times their covalent radii and 0.7 Å of both atoms' shortest: Rb–O 4.8 per nm² at 2.75 Å, Cl–Y 4.8 per nm² at 3.04–3.07 Å", "structure": {"cell_A": [[0.0, 6.861, 0.0], [-12.044, 0.0, 0.0], [0.0, 0.0, 56.0]], "symbols": "O O Y Y P P O O O O O O O O Y Y P P O O O O O O O O Y Y P P O O O O O O O O Y Y P P O O O O O O O O Y Y P P O O O O O O O O Y Y P P O O O O O O O O Y Y P P O O O O O O O O Y Y P P O O O O O O O O Y Y P P O O O O O O O O Y Y P P O O O O O O O O Y Y P P O O O O O O O O Y Y P P O O O O O O Cl Cl Cl Rb Te Rb Cl Cl Cl Cl Cl Cl Rb Te Rb Cl Cl Cl Cl Cl Cl Rb Te Rb Cl Cl Cl Cl Cl Cl Rb Te Rb Cl Cl Cl Cl Cl Cl Rb Te Rb Cl Cl Cl Cl Cl Cl Rb Te Rb Cl Cl Cl Cl Cl Cl Rb Te Rb Cl Cl Cl Cl Cl Cl Rb Te Rb Cl Cl Cl", "substrate_atoms": 144, "positions_from_the_learned_potential_A": [[-0.99, 3.43, 6.64], [-0.52, 6.86, 6.64], [-4.61, 6.86, 7.88], [-2.92, 3.43, 7.88], [-6.0, 3.43, 7.76], [-1.52, 6.86, 7.76], [-5.0, 2.24, 7.75], [-2.53, 1.19, 7.75], [-5.0, 4.62, 7.74], [-2.53, 5.67, 7.75], [-0.63, 6.86, 9.05], [-0.87, 3.43, 9.05], [-3.99, 6.86, 10.06], [-3.54, 3.43, 10.06], [-1.49, 3.43, 11.26], [-6.04, 0.0, 11.26], [-3.02, 6.86, 11.26], [-4.51, 3.43, 11.27], [-2.06, 5.66, 11.27], [-5.46, 4.64, 11.27], [-2.07, 1.21, 11.27], [-5.46, 2.23, 11.27], [-3.56, 3.43, 12.48], [-3.97, 0.0, 12.48], [-0.96, 3.43, 13.5], [-0.55, 0.0, 13.5], [-4.52, 6.86, 14.7], [-3.01, 3.43, 14.7], [-6.02, 3.43, 14.7], [-1.51, 0.0, 14.7], [-5.07, 2.23, 14.7], [-2.46, 1.2, 14.7], [-5.07, 4.63, 14.7], [-2.46, 5.66, 14.7], [-0.55, 0.0, 15.91], [-0.96, 3.43, 15.91], [-3.97, 0.0, 16.93], [-3.56, 3.43, 16.93], [-1.51, 3.43, 18.13], [-6.02, 0.0, 18.13], [-3.01, 0.0, 18.13], [-4.52, 3.43, 18.13], [-2.05, 5.66, 18.13], [-5.47, 4.63, 18.13], [-2.05, 1.2, 18.13], [-5.47, 2.23, 18.13], [-3.56, 3.43, 19.34], [-3.97, 0.0, 19.34], [-0.96, 3.43, 20.36], [-0.55, 0.0, 20.36], [-4.51, 0.0, 21.58], [-3.02, 3.43, 21.58], [-6.03, 3.43, 21.57], [-1.5, 6.86, 21.57], [-5.07, 2.23, 21.57], [-2.45, 1.2, 21.57], [-5.07, 4.64, 21.56], [-2.46, 5.66, 21.56], [-0.53, 6.86, 22.77], [-0.97, 3.43, 22.78], [-3.92, 6.84, 23.78], [-3.61, 3.43, 23.77], [-1.57, 3.43, 25.01], [-5.96, 6.85, 25.01], [-2.99, 0.01, 25.02], [-4.53, 3.42, 25.02], [-2.01, 5.67, 25.05], [-5.51, 4.62, 25.04], [-2.0, 1.2, 25.01], [-5.53, 2.23, 25.02], [-3.56, 3.39, 26.18], [-3.97, 0.04, 26.18], [-7.01, 3.43, 6.64], [-6.54, 6.86, 6.64], [-10.63, 6.86, 7.88], [-8.94, 3.43, 7.88], [-12.03, 3.43, 7.76], [-7.55, 6.86, 7.76], [-11.02, 2.24, 7.75], [-8.55, 1.19, 7.75], [-11.02, 4.62, 7.74], [-8.55, 5.67, 7.75], [-6.65, 6.86, 9.05], [-6.9, 3.43, 9.05], [-10.01, 6.86, 10.06], [-9.56, 3.43, 10.06], [-7.51, 3.43, 11.26], [-0.02, 0.0, 11.26], [-9.04, 6.86, 11.26], [-10.53, 3.43, 11.27], [-8.09, 5.66, 11.27], [-11.49, 4.64, 11.27], [-8.09, 1.21, 11.27], [-11.48, 2.23, 11.27], [-9.58, 3.43, 12.48], [-9.99, 0.0, 12.48], [-6.98, 3.43, 13.5], [-6.57, 0.0, 13.5], [-10.54, 6.86, 14.7], [-9.03, 3.43, 14.7], [-12.04, 3.43, 14.7], [-7.53, 0.0, 14.7], [-11.09, 2.23, 14.7], [-8.48, 1.2, 14.7], [-11.09, 4.63, 14.7], [-8.48, 5.66, 14.7], [-6.57, 0.0, 15.91], [-6.98, 3.43, 15.91], [-9.99, 0.0, 16.93], [-9.58, 3.43, 16.93], [-7.53, 3.43, 18.13], [-12.04, 0.0, 18.13], [-9.03, 0.0, 18.13], [-10.54, 3.43, 18.13], [-8.08, 5.66, 18.13], [-11.49, 4.63, 18.13], [-8.08, 1.2, 18.13], [-11.49, 2.23, 18.13], [-9.58, 3.43, 19.34], [-9.99, 0.0, 19.34], [-6.98, 3.43, 20.36], [-6.57, 0.0, 20.36], [-10.53, 0.0, 21.58], [-9.04, 3.43, 21.58], [-0.01, 3.43, 21.57], [-7.52, 0.0, 21.57], [-11.09, 2.23, 21.57], [-8.48, 1.21, 21.56], [-11.09, 4.64, 21.57], [-8.48, 5.66, 21.57], [-6.56, 0.0, 22.77], [-6.99, 3.43, 22.78], [-9.94, 0.01, 23.78], [-9.63, 3.43, 23.78], [-7.59, 3.43, 25.01], [-11.98, 0.01, 25.01], [-9.01, 6.85, 25.02], [-10.56, 3.44, 25.02], [-8.02, 5.66, 25.01], [-11.55, 4.63, 25.02], [-8.03, 1.19, 25.05], [-11.54, 2.24, 25.03], [-9.59, 3.47, 26.18], [-9.99, 6.81, 26.18], [-11.2, 6.81, 49.36], [-8.28, 5.15, 49.34], [-11.2, 3.5, 49.35], [-8.23, 1.72, 49.14], [-6.21, 5.15, 47.89], [-10.22, 5.15, 46.26], [-7.22, 0.03, 46.34], [-10.2, 1.72, 46.35], [-7.22, 3.4, 46.34], [-9.18, 3.39, 43.33], [-6.24, 1.73, 43.32], [-9.2, 0.04, 43.34], [-6.21, 5.15, 43.36], [-10.22, 5.15, 41.83], [-8.21, 1.71, 40.31], [-11.25, 0.04, 40.34], [-8.17, 5.13, 40.34], [-11.23, 3.39, 40.32], [-7.18, 6.82, 37.33], [-10.25, 1.73, 37.32], [-7.19, 3.47, 37.34], [-10.22, 5.15, 37.36], [-8.21, 1.72, 35.83], [-6.2, 5.14, 34.3], [-9.24, 3.47, 34.33], [-0.15, 5.13, 34.33], [-9.22, 6.82, 34.32], [-11.24, 6.84, 31.3], [-8.17, 5.18, 31.14], [-11.24, 3.45, 31.29], [-8.16, 1.74, 31.59], [-12.01, 1.7, 29.67], [-9.91, 5.12, 28.36], [-6.77, 0.05, 27.89], [-9.73, 1.7, 28.78], [-6.88, 3.38, 27.93], [-5.18, 3.38, 49.36], [-2.26, 1.72, 49.34], [-5.18, 0.07, 49.35], [-2.21, 5.15, 49.14], [-0.19, 1.72, 47.89], [-4.19, 1.72, 46.26], [-1.2, 3.46, 46.34], [-4.18, 5.15, 46.35], [-1.2, 6.83, 46.34], [-3.16, 6.82, 43.33], [-0.22, 5.16, 43.32], [-3.18, 3.47, 43.34], [-0.19, 1.72, 43.36], [-4.2, 1.72, 41.83], [-2.18, 5.14, 40.31], [-5.23, 3.47, 40.34], [-2.15, 1.7, 40.34], [-5.21, 6.82, 40.32], [-1.15, 3.39, 37.33], [-4.23, 5.16, 37.32], [-1.17, 0.04, 37.34], [-4.2, 1.72, 37.36], [-2.19, 5.15, 35.83], [-0.18, 1.71, 34.3], [-3.22, 0.04, 34.33], [-6.17, 1.7, 34.33], [-3.2, 3.39, 34.32], [-5.22, 3.43, 31.31], [-2.15, 1.69, 31.14], [-5.22, 0.04, 31.27], [-2.13, 5.13, 31.59], [-5.99, 5.16, 29.67], [-3.89, 1.74, 28.36], [-0.85, 3.47, 27.94], [-3.71, 5.15, 28.77], [-0.74, 6.8, 27.89]], "relaxed_positions_A": [[-0.99, 3.43, 6.64], [-0.52, 6.86, 6.64], [-4.61, 6.86, 7.88], [-2.92, 3.43, 7.88], [-6.0, 3.43, 7.76], [-1.52, 6.86, 7.76], [-5.0, 2.24, 7.75], [-2.53, 1.19, 7.75], [-5.0, 4.62, 7.74], [-2.53, 5.67, 7.75], [-0.63, 6.86, 9.05], [-0.87, 3.43, 9.05], [-3.99, 6.86, 10.06], [-3.54, 3.43, 10.06], [-1.49, 3.43, 11.26], [-6.04, 0.0, 11.26], [-3.02, 6.86, 11.26], [-4.51, 3.43, 11.27], [-2.06, 5.66, 11.27], [-5.46, 4.64, 11.27], [-2.07, 1.21, 11.27], [-5.46, 2.23, 11.27], [-3.56, 3.43, 12.48], [-3.97, 0.0, 12.48], [-0.96, 3.43, 13.5], [-0.55, 0.0, 13.5], [-4.52, 6.86, 14.7], [-3.01, 3.43, 14.7], [-6.02, 3.43, 14.7], [-1.51, 0.0, 14.7], [-5.07, 2.23, 14.7], [-2.46, 1.2, 14.7], [-5.07, 4.63, 14.7], [-2.46, 5.66, 14.7], [-0.55, 0.0, 15.91], [-0.96, 3.43, 15.91], [-3.97, 0.0, 16.93], [-3.56, 3.43, 16.93], [-1.51, 3.43, 18.13], [-6.02, 0.0, 18.13], [-3.01, 0.0, 18.13], [-4.52, 3.43, 18.13], [-2.05, 5.66, 18.13], [-5.47, 4.63, 18.13], [-2.05, 1.2, 18.13], [-5.47, 2.23, 18.13], [-3.56, 3.43, 19.34], [-3.97, 0.0, 19.34], [-0.96, 3.43, 20.36], [-0.55, 0.0, 20.36], [-4.51, -0.0, 21.56], [-3.02, 3.43, 21.56], [-6.03, 3.43, 21.57], [-1.5, 6.86, 21.57], [-5.07, 2.23, 21.57], [-2.46, 1.2, 21.57], [-5.07, 4.64, 21.57], [-2.46, 5.65, 21.57], [-0.53, 6.86, 22.78], [-0.97, 3.43, 22.78], [-3.92, 6.85, 23.78], [-3.62, 3.44, 23.78], [-1.57, 3.43, 24.99], [-5.96, 6.85, 24.99], [-2.99, 0.01, 25.02], [-4.54, 3.42, 25.03], [-2.01, 5.67, 25.06], [-5.52, 4.62, 25.06], [-2.0, 1.2, 25.02], [-5.53, 2.23, 25.04], [-3.56, 3.38, 26.18], [-3.97, 0.05, 26.18], [-7.01, 3.43, 6.64], [-6.54, 6.86, 6.64], [-10.63, 6.86, 7.88], [-8.94, 3.43, 7.88], [-12.03, 3.43, 7.76], [-7.55, 6.86, 7.76], [-11.02, 2.24, 7.75], [-8.55, 1.19, 7.75], [-11.02, 4.62, 7.74], [-8.55, 5.67, 7.75], [-6.65, 6.86, 9.05], [-6.9, 3.43, 9.05], [-10.01, 6.86, 10.06], [-9.56, 3.43, 10.06], [-7.51, 3.43, 11.26], [-0.02, 0.0, 11.26], [-9.04, 6.86, 11.26], [-10.53, 3.43, 11.27], [-8.09, 5.66, 11.27], [-11.49, 4.64, 11.27], [-8.09, 1.21, 11.27], [-11.48, 2.23, 11.27], [-9.58, 3.43, 12.48], [-9.99, 0.0, 12.48], [-6.98, 3.43, 13.5], [-6.57, 0.0, 13.5], [-10.54, 6.86, 14.7], [-9.03, 3.43, 14.7], [-12.04, 3.43, 14.7], [-7.53, 0.0, 14.7], [-11.09, 2.23, 14.7], [-8.48, 1.2, 14.7], [-11.09, 4.63, 14.7], [-8.48, 5.66, 14.7], [-6.57, 0.0, 15.91], [-6.98, 3.43, 15.91], [-9.99, 0.0, 16.93], [-9.58, 3.43, 16.93], [-7.53, 3.43, 18.13], [-12.04, 0.0, 18.13], [-9.03, 0.0, 18.13], [-10.54, 3.43, 18.13], [-8.08, 5.66, 18.13], [-11.49, 4.63, 18.13], [-8.08, 1.2, 18.13], [-11.49, 2.23, 18.13], [-9.58, 3.43, 19.34], [-9.99, 0.0, 19.34], [-6.98, 3.43, 20.36], [-6.57, 0.0, 20.36], [-10.53, 0.0, 21.56], [-9.04, 3.43, 21.56], [-0.01, 3.43, 21.57], [-7.52, 0.0, 21.57], [-11.09, 2.22, 21.57], [-8.48, 1.21, 21.57], [-11.09, 4.64, 21.57], [-8.48, 5.66, 21.57], [-6.55, 0.0, 22.78], [-7.0, 3.43, 22.78], [-9.94, 0.01, 23.78], [-9.64, 3.42, 23.78], [-7.59, 3.43, 24.99], [-11.98, 0.01, 24.99], [-9.01, 6.85, 25.02], [-10.56, 3.44, 25.03], [-8.02, 5.66, 25.02], [-11.56, 4.63, 25.04], [-8.03, 1.19, 25.06], [-11.54, 2.24, 25.06], [-9.58, 3.48, 26.18], [-9.99, 6.81, 26.18], [-11.19, 6.81, 49.31], [-8.27, 5.16, 49.29], [-11.19, 3.5, 49.3], [-8.22, 1.73, 49.08], [-6.2, 5.15, 47.84], [-10.21, 5.15, 46.2], [-7.21, 0.04, 46.28], [-10.19, 1.72, 46.29], [-7.21, 3.4, 46.28], [-9.17, 3.39, 43.28], [-6.23, 1.73, 43.27], [-9.19, 0.04, 43.28], [-6.2, 5.15, 43.3], [-10.21, 5.15, 41.78], [-8.2, 1.71, 40.25], [-11.24, 0.05, 40.28], [-8.17, 5.14, 40.28], [-11.22, 3.39, 40.27], [-7.17, 6.82, 37.27], [-10.25, 1.73, 37.26], [-7.18, 3.47, 37.28], [-10.21, 5.15, 37.3], [-8.2, 1.72, 35.77], [-6.19, 5.15, 34.25], [-9.24, 3.48, 34.28], [-0.14, 5.14, 34.28], [-9.21, 6.82, 34.26], [-11.22, 6.81, 31.27], [-8.16, 5.18, 31.15], [-11.21, 3.45, 31.28], [-8.14, 1.74, 31.49], [-12.0, 1.7, 29.67], [-9.91, 5.13, 28.36], [-6.79, 0.05, 27.91], [-9.76, 1.71, 28.71], [-6.87, 3.37, 27.98], [-5.17, 3.38, 49.31], [-2.25, 1.73, 49.29], [-5.17, 0.07, 49.3], [-2.2, 5.16, 49.08], [-0.18, 1.72, 47.84], [-4.18, 1.72, 46.2], [-1.19, 3.47, 46.28], [-4.17, 5.15, 46.29], [-1.19, 6.84, 46.28], [-3.15, 6.82, 43.28], [-0.21, 5.16, 43.27], [-3.17, 3.47, 43.28], [-0.18, 1.72, 43.3], [-4.19, 1.72, 41.78], [-2.18, 5.15, 40.25], [-5.22, 3.48, 40.28], [-2.14, 1.71, 40.28], [-5.2, 6.82, 40.27], [-1.15, 3.39, 37.27], [-4.22, 5.16, 37.26], [-1.16, 0.04, 37.28], [-4.19, 1.72, 37.3], [-2.18, 5.15, 35.77], [-0.17, 1.71, 34.25], [-3.21, 0.05, 34.28], [-6.16, 1.71, 34.28], [-3.19, 3.39, 34.26], [-5.19, 3.41, 31.28], [-2.14, 1.69, 31.15], [-5.19, 0.05, 31.26], [-2.11, 5.13, 31.49], [-5.98, 5.16, 29.67], [-3.89, 1.73, 28.36], [-0.84, 3.49, 27.97], [-3.74, 5.15, 28.71], [-0.76, 6.81, 27.92]], "largest_force_eV_per_A": 0.01}, "run_times": ["structure search with the learned potential PET-MAD and D3 (216 atoms): 506 s on 16 vCPUs (AMD EPYC).", "r²SCAN+rVV10 potentials and edges of a bulk crystal in our DFT code, 2 runs (9 to 12 atoms): 5 to 15 s each on 16 vCPUs (AMD EPYC, Intel Xeon).", "HSE06 band edges of a bulk crystal in our DFT code, 2 runs (9 to 12 atoms): 7 to 9 s each on 16 vCPUs (AMD EPYC).", "r²SCAN+rVV10 relaxation of a slab in our DFT code, 3 runs (72 to 216 atoms): 40 to 514 s each on 16 vCPUs (AMD EPYC, Intel Xeon).", "r²SCAN+rVV10 single point of a slab in our DFT code, 3 runs (72 to 216 atoms): 30 to 283 s each on 16 vCPUs (AMD EPYC)."]}